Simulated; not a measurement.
{"material": "R-3m Bi(01-12) on Pa-3 MgTe₂(110)", "family": "metals on semiconductors and insulators", "design": {"substrate": "MgTe2", "film": "Bi", "fit": 1}, "method": "One abrupt interface between two stoichiometric slabs in vacuum, at 0 K, with the film strained to the substrate. Indices are on the axes of each space group's standard setting. Each crystal was relaxed beforehand in r²SCAN+rVV10 in VASP. The learned potential PET-MAD ranked its faces and endings, and with D3 chose the arrangement, and but for magnetic metals and some other magnets set the film's thinning and inner displacements and each slab's far face, which DFT holds as they are. r²SCAN+rVV10 in our DFT code (PAW, 480 eV, dipole correction) relaxed up to 6 Å on each side of the interface, and the same atoms of each slab alone, for up to three pairs of endings. The values are those of the pair with the highest work of separation less the cost of its two cuts, which is the potential's less what the bare slabs gain in DFT. Band edges are those of the unstrained bulk crystals in HSE06, plus any spin–orbit shift from r²SCAN in VASP, lined up by the atoms' potentials in each slab's middle, and followed to the interface along any field there.", "check_against_measurements": {"summary": "The barriers were compared with published measurements on 249 pairs, whatever face was measured and with a pair's two barriers related by its measured gap, and were 0.45 eV off for electrons and 0.53 for holes (root mean square), with the largest misses on wide gaps. Their differences between two substrates under one metal beat predicting none, though for electrons only narrowly without the gaps of over 5 eV, but those between two metals on one substrate didn't: they were 0.44 eV off against 0.38, though 70% of those measured at 0.2 eV or more had the right sign. The works were compared with those of 62 pairs, mostly from liquid drops on ceramics or glass and then raised by 28% (the median by which the solid metals' calculated surface energies exceed their liquids' measured surface tensions), and were 0.76 J/m² too high on average, most of all on nitrides, SiC and diamond, and their differences were worse than predicting none (1.04 against 0.54 J/m²). The dipole is unchecked. Where two metals' barriers were calculated to differ by 0.65 eV or more, the measured difference was typically a third of that, so a ranking of metals is the calculation's, and may not hold in real contacts. The 25 electron barriers that were calculated at 0.6 eV or less, with 1.5 eV or more for holes, were 0.5 eV too low on average. About a fifth of the library was added after this comparison: most of its magnets, ordered alloys and semimetals, every crystal of over 24 atoms, and those with Pr, Nd or a noble gas. Eleven electron barriers with those metals, seven of them Cr's, were then 0.77 eV off, or 0.43 without Cr on BN, which was 2.2 eV too low. Three more were stopped unfinished.", "properties": {"electron barrier": {"bar": "missed, with an error in a change of substrate of 0.63 eV, against a bar of 0.40 and 1.31 for predicting no change", "least_change_taken_as_resolved": "0.65 eV"}, "hole barrier": {"bar": "missed, with an error in a change of substrate of 0.80 eV, against a bar of 0.40 and 1.71 for predicting no change", "least_change_taken_as_resolved": "0.8 eV"}}, "failed": {"a barrier's change between two metals on one substrate": "an error of 0.44 eV, against a bar of 0.40 and 0.38 for predicting no change", "work of separation": "an error in a change of 1.04 J/m², against a bar of 0.45 and 0.54 for predicting no change"}}, "known_limit": "Against measurements of liquid metals on crystals with a gap, this method's works of separation did worse than predicting no change. They are those of ideal, clean faces, and can be many times the measured ones, above all on diamond, SiC and nitrides.", "warnings": ["So thin a slab of Bi(01-12) tends to pair its four planes into two bilayers, and then lacks the bulk's interior.", "Nothing tests how far the two crystals would react in time, or whether this interface could be grown. Other faces, endings or oxygen contents can give very different values."], "caution": "Some of these results are doubtful; see the notes after them.", "substrate": {"formula": "MgTe2", "space_group": "Pa-3", "lattice_lengths_A": [7.043, 7.043, 7.043], "face": "(110)", "cells_in_the_ending": 1, "outer_planes_before_relaxing": "Te, Mg₂Te₂ at 1.1 Å, Te₂ at 2.4 Å (the cut goes through a plane of Te₂, and leaves it partly filled, with Te)", "on_the_relaxed_bare_face": "each element's outermost atom lies at a depth of 0.0 Å for Te and 1.5 Å for Mg", "hse06_gap_eV": 1.74, "r2scan_rvv10_gap_without_spin_orbit_coupling_eV": 1.33, "spin_orbit_coupling_included": true, "bare_ionisation_energy_eV": 5.43, "bare_electron_affinity_eV": 3.69}, "film": {"formula": "Bi", "space_group": "R-3m", "lattice_lengths_A": [4.524, 4.524, 12.052], "face": "(01-12)", "cells_in_the_ending": 1, "outer_planes_before_relaxing": "Bi₂, Bi₂ at 3.4 Å", "note": "The lattice lengths are the unstrained crystal's, and the bare levels the strained film's.", "bare_work_function_eV": 4.04}, "fit": "6 cells of Bi(01-12) on 2 of MgTe₂(110), with [01-1-1] along [1-10], in 140.3 Å² and 156 atoms; the film is strained by +3.9% and +3.8% in the plane and −1.4% along its normal", "values": {"electron_barrier_eV": 1.03, "hole_barrier_eV": 0.71, "work_of_separation_J_per_m2": 0.38, "shortest_distance_across_A": 2.9, "interface_dipole_eV": -0.67}, "standard_errors": {}, "definitions": {"electron_barrier_eV": "The substrate's conduction edge less the Fermi level.", "hole_barrier_eV": "The Fermi level less the substrate's valence edge.", "work_of_separation_J_per_m2": "The energy to part the interface into two relaxed slabs, with the film still strained.", "shortest_distance_across_A": "The shortest distance between an atom of the substrate and one of the film.", "interface_dipole_eV": "How far joining raises the film's levels against the substrate's, from where a common vacuum level puts them."}, "search": ["the learned potential PET-MAD, with D3's dispersion, relaxed 32 placings, and has a work of separation of 0.36 J/m² for this one", "MgTe₂ ends, before relaxing and in one cell of its face, in Te, Mg₂Te₂ at 1.1 Å, Te₂ at 2.4 Å (the cut goes through a plane of Te₂, and leaves it partly filled, with Te)", "Bi ends, before relaxing and in one cell of its face, in Bi₂, Bi₂ at 3.4 Å"], "other_endings": [], "bonding": "shortest distance across 2.90 Å (Bi–Te, the film's atom first); contacts within 1.17 times their covalent radii and 0.7 Å of both atoms' shortest: Bi–Te 1.4 per nm² at 2.90–3.19 Å", "structure": {"cell_A": [[0.0, 9.96, 0.0], [-14.086, 0.0, 0.0], [0.0, 0.0, 48.0]], "symbols": "Te Mg Mg Te Te Te Te Mg Mg Te Te Te Te Mg Mg Te Te Te Te Mg Mg Te Te Te Te Mg Mg Te Te Te Te Mg Mg Te Te Te Te Mg Mg Te Te Te Te Mg Mg Te Te Te Te Mg Mg Te Te Te Te Mg Mg Te Te Te Te Mg Mg Te Te Te Te Mg Mg Te Te Te Te Mg Mg Te Te Te Te Mg Mg Te Te Te Te Mg Mg Te Te Te Te Mg Mg Te Te Te Te Mg Mg Te Te Te Te Mg Mg Te Te Te Bi Bi Bi Bi Bi Bi Bi Bi Bi Bi Bi Bi Bi Bi Bi Bi Bi Bi Bi Bi Bi Bi Bi Bi Bi Bi Bi Bi Bi Bi Bi Bi Bi Bi Bi Bi Bi Bi Bi Bi Bi Bi Bi Bi Bi Bi Bi Bi", "substrate_atoms": 108, "positions_from_the_learned_potential_A": [[-2.36, 4.92, 6.94], [-7.15, 0.11, 8.57], [-7.06, 5.01, 8.49], [-4.45, 1.09, 8.09], [-2.68, 8.89, 8.01], [-4.19, 5.05, 9.04], [-0.87, 2.6, 9.58], [-3.47, 7.52, 10.51], [-3.66, 2.48, 10.56], [-0.81, 6.39, 10.77], [-6.17, 8.56, 10.69], [-6.27, 2.49, 11.83], [-2.75, 0.02, 11.97], [-7.04, 4.98, 13.12], [-7.04, 0.0, 13.12], [-4.32, 6.11, 13.12], [-2.72, 3.85, 13.12], [-4.32, 0.0, 14.25], [-0.8, 7.47, 14.48], [-3.52, 2.49, 15.61], [-3.52, 7.47, 15.61], [-0.8, 1.36, 15.61], [-6.25, 3.62, 15.61], [-6.25, 7.47, 16.74], [-2.72, 4.98, 16.97], [-7.04, 0.0, 18.1], [-7.04, 4.98, 18.1], [-4.32, 1.13, 18.1], [-2.72, 8.83, 18.1], [-4.32, 4.98, 19.23], [-0.8, 2.49, 19.46], [-3.52, 7.47, 20.59], [-3.52, 2.49, 20.59], [-0.8, 6.34, 20.59], [-6.25, 8.6, 20.59], [-6.25, 2.49, 21.72], [-2.72, 0.0, 21.95], [-7.04, 4.98, 23.08], [-7.04, 0.0, 23.08], [-4.32, 6.11, 23.08], [-2.72, 3.85, 23.08], [-4.31, 9.93, 24.22], [-0.78, 7.47, 24.45], [-3.56, 2.42, 25.6], [-3.45, 7.47, 25.58], [-0.84, 1.4, 25.54], [-6.21, 3.53, 25.42], [-6.21, 7.41, 26.61], [-3.05, 4.92, 26.93], [-7.04, 9.87, 27.68], [-7.3, 4.99, 27.54], [-4.41, 1.07, 28.11], [-2.67, 8.86, 28.1], [-4.95, 5.1, 29.17], [-9.41, 4.92, 6.94], [-0.1, 0.11, 8.57], [-0.02, 5.01, 8.49], [-11.49, 1.09, 8.09], [-9.72, 8.89, 8.01], [-11.23, 5.05, 9.04], [-7.92, 2.6, 9.58], [-10.51, 7.52, 10.51], [-10.71, 2.48, 10.56], [-7.85, 6.39, 10.77], [-13.21, 8.56, 10.69], [-13.31, 2.49, 11.83], [-9.79, 0.02, 11.97], [0.0, 4.98, 13.12], [0.0, 0.0, 13.12], [-11.36, 6.11, 13.12], [-9.77, 3.85, 13.12], [-11.36, 0.0, 14.25], [-7.84, 7.47, 14.48], [-10.56, 2.49, 15.61], [-10.56, 7.47, 15.61], [-7.84, 1.36, 15.61], [-13.29, 3.62, 15.61], [-13.29, 7.47, 16.74], [-9.77, 4.98, 16.97], [0.0, 0.0, 18.1], [0.0, 4.98, 18.1], [-11.36, 1.13, 18.1], [-9.77, 8.83, 18.1], [-11.36, 4.98, 19.23], [-7.84, 2.49, 19.46], [-10.56, 7.47, 20.59], [-10.56, 2.49, 20.59], [-7.84, 6.34, 20.59], [-13.29, 8.6, 20.59], [-13.29, 2.49, 21.72], [-9.77, 0.0, 21.95], [0.0, 4.98, 23.08], [0.0, 0.0, 23.08], [-11.36, 6.11, 23.08], [-9.77, 3.85, 23.08], [-11.32, 9.95, 24.26], [-7.83, 7.49, 24.35], [-10.54, 2.66, 25.72], [-10.42, 7.3, 25.66], [-7.95, 1.4, 25.49], [-13.28, 3.61, 25.45], [-13.25, 7.41, 26.72], [-9.98, 4.96, 27.29], [-14.04, 9.9, 27.78], [-0.41, 5.01, 27.59], [-11.43, 1.12, 28.24], [-9.7, 8.84, 28.11], [-12.87, 3.93, 29.46], [-8.91, 4.0, 41.06], [-11.26, 1.0, 41.05], [-11.25, 1.46, 38.02], [-8.9, 3.48, 38.02], [-13.67, 3.86, 34.73], [-11.28, 0.58, 34.66], [-11.16, 0.96, 31.64], [-9.03, 3.19, 31.44], [-8.91, 8.98, 41.06], [-11.26, 5.98, 41.05], [-11.25, 6.44, 38.02], [-8.9, 8.46, 38.02], [-13.67, 8.58, 34.41], [-11.3, 5.78, 34.45], [-11.32, 6.18, 31.39], [-9.04, 8.28, 31.5], [-13.6, 4.0, 41.06], [-1.86, 1.0, 41.05], [-1.86, 1.46, 38.02], [-13.6, 3.48, 38.02], [-4.26, 3.69, 34.64], [-1.95, 0.64, 34.5], [-2.19, 0.84, 31.46], [-13.78, 2.61, 31.86], [-13.6, 8.98, 41.06], [-1.86, 5.98, 41.05], [-1.86, 6.44, 38.02], [-13.6, 8.46, 38.02], [-4.32, 8.63, 34.58], [-1.96, 5.79, 34.49], [-1.95, 6.15, 31.45], [-13.7, 8.17, 31.35], [-4.21, 4.0, 41.06], [-6.56, 1.0, 41.05], [-6.56, 1.46, 38.02], [-4.21, 3.48, 38.02], [-9.03, 3.63, 34.47], [-6.67, 0.69, 34.49], [-6.76, 1.11, 31.45], [-4.35, 3.03, 31.61], [-4.21, 8.98, 41.06], [-6.56, 5.98, 41.05], [-6.56, 6.44, 38.02], [-4.21, 8.46, 38.02], [-8.94, 8.57, 34.58], [-6.65, 5.62, 34.6], [-6.69, 6.23, 31.59], [-4.27, 8.17, 31.57]], "relaxed_positions_A": [[-2.36, 4.92, 6.94], [-7.15, 0.11, 8.57], [-7.06, 5.01, 8.49], [-4.45, 1.09, 8.09], [-2.68, 8.89, 8.01], [-4.19, 5.05, 9.04], [-0.87, 2.6, 9.58], [-3.47, 7.52, 10.51], [-3.66, 2.48, 10.56], [-0.81, 6.39, 10.77], [-6.17, 8.56, 10.69], [-6.27, 2.49, 11.83], [-2.75, 0.02, 11.97], [-7.04, 4.98, 13.12], [-7.04, 0.0, 13.12], [-4.32, 6.11, 13.12], [-2.72, 3.85, 13.12], [-4.32, 0.0, 14.25], [-0.8, 7.47, 14.48], [-3.52, 2.49, 15.61], [-3.52, 7.47, 15.61], [-0.8, 1.36, 15.61], [-6.25, 3.62, 15.61], [-6.25, 7.47, 16.74], [-2.72, 4.98, 16.97], [-7.04, 0.0, 18.1], [-7.04, 4.98, 18.1], [-4.32, 1.13, 18.1], [-2.72, 8.83, 18.1], [-4.32, 4.98, 19.23], [-0.8, 2.49, 19.46], [-3.52, 7.47, 20.59], [-3.52, 2.49, 20.59], [-0.8, 6.34, 20.59], [-6.25, 8.6, 20.59], [-6.25, 2.49, 21.72], [-2.72, 0.0, 21.95], [-7.04, 4.98, 23.08], [-7.04, 0.0, 23.08], [-4.32, 6.11, 23.08], [-2.72, 3.85, 23.08], [-4.3, 9.94, 24.22], [-0.77, 7.48, 24.46], [-3.56, 2.43, 25.6], [-3.45, 7.47, 25.61], [-0.84, 1.41, 25.55], [-6.22, 3.54, 25.44], [-6.22, 7.41, 26.63], [-3.03, 4.93, 27.0], [-7.02, 9.87, 27.73], [-7.28, 4.99, 27.57], [-4.4, 1.1, 28.14], [-2.64, 8.89, 28.15], [-4.96, 5.26, 29.16], [-9.41, 4.92, 6.94], [-0.1, 0.11, 8.57], [-0.02, 5.01, 8.49], [-11.49, 1.09, 8.09], [-9.72, 8.89, 8.01], [-11.23, 5.05, 9.04], [-7.92, 2.6, 9.58], [-10.51, 7.52, 10.51], [-10.71, 2.48, 10.56], [-7.85, 6.39, 10.77], [-13.21, 8.56, 10.69], [-13.31, 2.49, 11.83], [-9.79, 0.02, 11.97], [0.0, 4.98, 13.12], [0.0, 0.0, 13.12], [-11.36, 6.11, 13.12], [-9.77, 3.85, 13.12], [-11.36, 0.0, 14.25], [-7.84, 7.47, 14.48], [-10.56, 2.49, 15.61], [-10.56, 7.47, 15.61], [-7.84, 1.36, 15.61], [-13.29, 3.62, 15.61], [-13.29, 7.47, 16.74], [-9.77, 4.98, 16.97], [0.0, 0.0, 18.1], [0.0, 4.98, 18.1], [-11.36, 1.13, 18.1], [-9.77, 8.83, 18.1], [-11.36, 4.98, 19.23], [-7.84, 2.49, 19.46], [-10.56, 7.47, 20.59], [-10.56, 2.49, 20.59], [-7.84, 6.34, 20.59], [-13.29, 8.6, 20.59], [-13.29, 2.49, 21.72], [-9.77, 0.0, 21.95], [0.0, 4.98, 23.08], [0.0, 0.0, 23.08], [-11.36, 6.11, 23.08], [-9.77, 3.85, 23.08], [-11.32, 9.96, 24.27], [-7.83, 7.51, 24.35], [-10.55, 2.63, 25.7], [-10.41, 7.31, 25.67], [-7.93, 1.38, 25.53], [-13.29, 3.62, 25.46], [-13.24, 7.43, 26.72], [-9.97, 4.95, 27.28], [-14.03, 9.93, 27.79], [-0.37, 5.03, 27.63], [-11.44, 1.15, 28.29], [-9.7, 8.84, 28.18], [-12.75, 3.94, 29.43], [-8.94, 3.76, 41.07], [-11.28, 0.76, 41.05], [-11.28, 1.22, 38.03], [-8.93, 3.23, 38.03], [-13.65, 3.76, 34.79], [-11.33, 0.6, 34.7], [-11.19, 0.97, 31.67], [-9.04, 3.19, 31.48], [-8.94, 8.74, 41.07], [-11.28, 5.74, 41.05], [-11.28, 6.2, 38.03], [-8.93, 8.21, 38.03], [-13.65, 8.56, 34.45], [-11.28, 5.71, 34.6], [-11.33, 6.16, 31.54], [-9.03, 8.24, 31.54], [-13.63, 3.76, 41.07], [-1.89, 0.76, 41.05], [-1.89, 1.22, 38.03], [-13.63, 3.23, 38.03], [-4.26, 3.6, 34.66], [-1.9, 0.64, 34.51], [-2.15, 0.8, 31.49], [-13.78, 2.67, 31.83], [-13.63, 8.74, 41.07], [-1.89, 5.74, 41.05], [-1.89, 6.2, 38.03], [-13.63, 8.21, 38.03], [-4.31, 8.64, 34.6], [-1.95, 5.69, 34.58], [-1.94, 6.08, 31.54], [-13.7, 8.13, 31.4], [-4.24, 3.76, 41.07], [-6.59, 0.76, 41.05], [-6.58, 1.22, 38.03], [-4.24, 3.23, 38.03], [-9.01, 3.58, 34.52], [-6.64, 0.71, 34.45], [-6.72, 1.16, 31.4], [-4.28, 3.04, 31.6], [-4.24, 8.74, 41.07], [-6.59, 5.74, 41.05], [-6.58, 6.2, 38.03], [-4.24, 8.21, 38.03], [-8.94, 8.62, 34.63], [-6.63, 5.56, 34.66], [-6.7, 6.19, 31.67], [-4.27, 8.1, 31.61]], "largest_force_eV_per_A": 0.029}, "notes_on_the_results": {"warnings": ["MgTe₂'s bare levels, and so the dipole, are those of its partly filled plane, and may be far from a real surface's. So may the line-up, where the crystals hardly bond.", "Bi has few states at its Fermi level, which its faces, strain or doping can therefore move, and it's calculated without spin–orbit coupling.", "The joined cell has rearranged, moving an atom of Te in MgTe₂ by 1.7 Å, and another search could end elsewhere."]}, "run_times": ["structure search with the learned potential PET-MAD and D3 (156 atoms): 239 s on 16 vCPUs (AMD EPYC).", "r²SCAN+rVV10 potentials and edges of a bulk crystal in our DFT code (12 atoms): 6 s on 16 vCPUs (AMD EPYC).", "HSE06 band edges of a bulk crystal in our DFT code (12 atoms): 18 s on 16 vCPUs (AMD EPYC).", "r²SCAN+rVV10 relaxation of a slab in our DFT code, 3 runs (48 to 156 atoms): 61 to 804 s each on 16 vCPUs (AMD EPYC, Intel Xeon).", "r²SCAN+rVV10 single point of a slab in our DFT code (156 atoms): 441 s on 60 vCPUs (AMD EPYC).", "r²SCAN+rVV10 single point of a slab in our DFT code, 2 runs (48 to 108 atoms): 85 to 295 s each on 16 vCPUs (AMD EPYC)."]}